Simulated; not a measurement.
{"series": "Diffusion of H as an interstitial along grain boundaries of TiN (rock salt)", "what_changes": "the boundary", "about": "These values are gathered from the members' own records, and the series may have further members that aren't given here. A pair of members is compared in the methods that have both. The methods disagree on it if two put it in opposite orders, each by more than any stated margin, and it's otherwise too close to tell if one is within that margin. Signs are counted likewise. A percentage is null where the mean size is within the margin. Agreement between methods doesn't show that they're right.", "quantities": [{"quantity": "migration barrier in the easiest direction, in eV", "methods_and_checks": ["r²SCAN forms and saddles in the DFT code, from a learned potential's search, with the other methods as single points on those structures, scaled to their own lattices. They're at 0 K, with one defect in a small periodic cell. Each migration barrier counts from the lowest state in its own cell, so a boundary that binds the mover can have a higher one than the crystal and still carry more. A migration barrier leaves out the cost of forming the defect. No antisites were sought. Too few measurements could be compared to pass or fail our migration barriers in conducting compounds. The mean error of r²SCAN was 1.56 eV for 3 loosely measured activation energies of guests in films of TiN (205% of their size, with all of ours too high). Such measurements disagree widely, and a film may have open gaps between its grains."], "members": [{"member": "Σ3 (111)[1-10] symmetric tilt boundary", "r²SCAN": 1.5, "PBEsol": 1.38, "RPBE": 1.29}, {"member": "Σ5 (210)[001] symmetric tilt boundary", "r²SCAN": 0.72, "PBEsol": 0.58, "RPBE": 0.69}, {"member": "Σ5 (310)[001] symmetric tilt boundary", "r²SCAN": 1.34, "PBEsol": 1.0, "RPBE": 1.18}, {"member": "Σ13 (510)[001] symmetric tilt boundary", "r²SCAN": 1.03, "PBEsol": 0.9, "RPBE": 1.01}, {"member": "Σ3 (112)[1-10] symmetric tilt boundary", "r²SCAN": 1.48, "PBEsol": 1.35, "RPBE": 1.34}], "agreement": {"margin": 0.05, "all methods": {"on_each_member's_sign": {"agree": 5, "disagree": 0}, "on_each_pair's_order": {"agree": 9, "disagree": 0, "too_close_to_tell": 1}}, "PBEsol against r²SCAN": {"on_each_member's_sign": {"agree": 5, "disagree": 0}, "on_each_pair's_order": {"agree": 9, "disagree": 0, "too_close_to_tell": 1}, "mean_difference": -0.172, "mean_absolute_difference_as_percent_of_the_mean_size": 14.2, "mean_absolute_difference_in_changes_between_members_as_percent_of_their_mean_size": 22.4}, "RPBE against r²SCAN": {"on_each_member's_sign": {"agree": 5, "disagree": 0}, "on_each_pair's_order": {"agree": 9, "disagree": 0, "too_close_to_tell": 1}, "mean_difference": -0.112, "mean_absolute_difference_as_percent_of_the_mean_size": 9.2, "mean_absolute_difference_in_changes_between_members_as_percent_of_their_mean_size": 25.4}}}, {"quantity": "segregation energy of the lowest state, in eV (negative where it's bound)", "methods_and_checks": ["r²SCAN forms and saddles in the DFT code, from a learned potential's search, with the other methods as single points on those structures, scaled to their own lattices. They're at 0 K, with one defect in a small periodic cell. Each migration barrier counts from the lowest state in its own cell, so a boundary that binds the mover can have a higher one than the crystal and still carry more. A migration barrier leaves out the cost of forming the defect. No antisites were sought. Too few measurements could be compared to pass or fail our migration barriers in conducting compounds. The mean error of r²SCAN was 1.56 eV for 3 loosely measured activation energies of guests in films of TiN (205% of their size, with all of ours too high). Such measurements disagree widely, and a film may have open gaps between its grains."], "members": [{"member": "Σ3 (111)[1-10] symmetric tilt boundary", "r²SCAN": -1.41, "PBEsol": -1.27, "RPBE": -1.26}, {"member": "Σ5 (210)[001] symmetric tilt boundary", "r²SCAN": -2.79, "PBEsol": -2.53, "RPBE": -2.49}, {"member": "Σ5 (310)[001] symmetric tilt boundary", "r²SCAN": -2.56, "PBEsol": -2.33, "RPBE": -2.32}, {"member": "Σ13 (510)[001] symmetric tilt boundary", "r²SCAN": -3.08, "PBEsol": -2.76, "RPBE": -2.76}, {"member": "Σ3 (112)[1-10] symmetric tilt boundary", "r²SCAN": -2.79, "PBEsol": -2.61, "RPBE": -2.56}], "agreement": {"margin": 0.05, "all methods": {"on_each_member's_sign": {"agree": 5, "disagree": 0}, "on_each_pair's_order": {"agree": 9, "disagree": 0, "too_close_to_tell": 1}}, "PBEsol against r²SCAN": {"on_each_member's_sign": {"agree": 5, "disagree": 0}, "on_each_pair's_order": {"agree": 9, "disagree": 0, "too_close_to_tell": 1}, "mean_difference": 0.226, "mean_absolute_difference_as_percent_of_the_mean_size": 8.9, "mean_absolute_difference_in_changes_between_members_as_percent_of_their_mean_size": 12.3}, "RPBE against r²SCAN": {"on_each_member's_sign": {"agree": 5, "disagree": 0}, "on_each_pair's_order": {"agree": 9, "disagree": 0, "too_close_to_tell": 1}, "mean_difference": 0.248, "mean_absolute_difference_as_percent_of_the_mean_size": 9.8, "mean_absolute_difference_in_changes_between_members_as_percent_of_their_mean_size": 11.5}}}, {"quantity": "migration barrier in the easiest direction less the perfect crystal's, in eV", "methods_and_checks": ["r²SCAN forms and saddles in the DFT code, from a learned potential's search, with the other methods as single points on those structures, scaled to their own lattices. They're at 0 K, with one defect in a small periodic cell. Each migration barrier counts from the lowest state in its own cell, so a boundary that binds the mover can have a higher one than the crystal and still carry more. A migration barrier leaves out the cost of forming the defect. No antisites were sought. Too few measurements could be compared to pass or fail our migration barriers in conducting compounds. The mean error of r²SCAN was 1.56 eV for 3 loosely measured activation energies of guests in films of TiN (205% of their size, with all of ours too high). Such measurements disagree widely, and a film may have open gaps between its grains."], "members": [{"member": "Σ3 (111)[1-10] symmetric tilt boundary", "r²SCAN": 1.06, "PBEsol": 1.06, "RPBE": 0.92}, {"member": "Σ5 (210)[001] symmetric tilt boundary", "r²SCAN": 0.28, "PBEsol": 0.26, "RPBE": 0.32}, {"member": "Σ5 (310)[001] symmetric tilt boundary", "r²SCAN": 0.91, "PBEsol": 0.67, "RPBE": 0.81}, {"member": "Σ13 (510)[001] symmetric tilt boundary", "r²SCAN": 0.59, "PBEsol": 0.57, "RPBE": 0.64}, {"member": "Σ3 (112)[1-10] symmetric tilt boundary", "r²SCAN": 1.05, "PBEsol": 1.03, "RPBE": 0.97}], "agreement": {"margin": 0.05, "all methods": {"on_each_member's_sign": {"agree": 5, "disagree": 0}, "on_each_pair's_order": {"agree": 9, "disagree": 0, "too_close_to_tell": 1}}, "PBEsol against r²SCAN": {"on_each_member's_sign": {"agree": 5, "disagree": 0}, "on_each_pair's_order": {"agree": 9, "disagree": 0, "too_close_to_tell": 1}, "mean_difference": -0.06, "mean_absolute_difference_as_percent_of_the_mean_size": 7.7, "mean_absolute_difference_in_changes_between_members_as_percent_of_their_mean_size": 23.8}, "RPBE against r²SCAN": {"on_each_member's_sign": {"agree": 5, "disagree": 0}, "on_each_pair's_order": {"agree": 9, "disagree": 0, "too_close_to_tell": 1}, "mean_difference": -0.046, "mean_absolute_difference_as_percent_of_the_mean_size": 10.5, "mean_absolute_difference_in_changes_between_members_as_percent_of_their_mean_size": 25.7}}}, {"quantity": "activation energy of that mover's dilute flux in the easiest direction less the perfect crystal's, in eV (with the segregation energy counted)", "methods_and_checks": ["r²SCAN forms and saddles in the DFT code, from a learned potential's search, with the other methods as single points on those structures, scaled to their own lattices. They're at 0 K, with one defect in a small periodic cell. Each migration barrier counts from the lowest state in its own cell, so a boundary that binds the mover can have a higher one than the crystal and still carry more. A migration barrier leaves out the cost of forming the defect. No antisites were sought. Too few measurements could be compared to pass or fail our migration barriers in conducting compounds. The mean error of r²SCAN was 1.56 eV for 3 loosely measured activation energies of guests in films of TiN (205% of their size, with all of ours too high). Such measurements disagree widely, and a film may have open gaps between its grains."], "members": [{"member": "Σ3 (111)[1-10] symmetric tilt boundary", "r²SCAN": -0.35, "PBEsol": -0.21, "RPBE": -0.34}, {"member": "Σ5 (210)[001] symmetric tilt boundary", "r²SCAN": -2.51, "PBEsol": -2.27, "RPBE": -2.18}, {"member": "Σ5 (310)[001] symmetric tilt boundary", "r²SCAN": -1.66, "PBEsol": -1.66, "RPBE": -1.51}, {"member": "Σ13 (510)[001] symmetric tilt boundary", "r²SCAN": -2.49, "PBEsol": -2.19, "RPBE": -2.12}, {"member": "Σ3 (112)[1-10] symmetric tilt boundary", "r²SCAN": -1.74, "PBEsol": -1.58, "RPBE": -1.59}], "agreement": {"margin": 0.05, "all methods": {"on_each_member's_sign": {"agree": 5, "disagree": 0}, "on_each_pair's_order": {"agree": 8, "disagree": 1, "too_close_to_tell": 1}}, "PBEsol against r²SCAN": {"on_each_member's_sign": {"agree": 5, "disagree": 0}, "on_each_pair's_order": {"agree": 8, "disagree": 1, "too_close_to_tell": 1}, "mean_difference": 0.168, "mean_absolute_difference_as_percent_of_the_mean_size": 9.6, "mean_absolute_difference_in_changes_between_members_as_percent_of_their_mean_size": 13.6}, "RPBE against r²SCAN": {"on_each_member's_sign": {"agree": 5, "disagree": 0}, "on_each_pair's_order": {"agree": 9, "disagree": 0, "too_close_to_tell": 1}, "mean_difference": 0.202, "mean_absolute_difference_as_percent_of_the_mean_size": 11.5, "mean_absolute_difference_in_changes_between_members_as_percent_of_their_mean_size": 17.5}}}]}